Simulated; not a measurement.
{"material": "P2₁3 PtAl(111) on P-3m1 CaMg₂Sb₂(0001)", "family": "metals on semiconductors and insulators", "design": {"substrate": "CaMg2Sb2", "film": "PtAl", "fit": 1}, "method": "One abrupt interface between two stoichiometric slabs in vacuum, at 0 K, with the film strained to the substrate. Indices are on the axes of each space group's standard setting. Each crystal was relaxed beforehand in r²SCAN+rVV10 in VASP. The learned potential PET-MAD ranked its faces and endings, and with D3 chose the arrangement, and but for magnetic metals and some other magnets set the film's thinning and inner displacements and each slab's far face, which DFT holds as they are. r²SCAN+rVV10 in our DFT code (PAW, 480 eV, dipole correction) relaxed up to 6 Å on each side of the interface, and the same atoms of each slab alone, for up to three pairs of endings. The values are those of the pair whose joined cell has the lowest energy in that DFT, once their unlike far faces are allowed for. The joined cells have the same atoms, and what one far face costs more than another is taken from single points of the same method, on slabs as wide as one repeat of the ending, which have those far faces, as the potential relaxed them, under the same top. A pair whose interface has other shares of the elements can't be compared in that way. It is placed by its work of separation less the cost of its two cuts, which is the potential's with the bare slabs' gain in DFT taken off, against a pair that differs from it in nothing else, and where two do, against the one that puts it further forward. Band edges are those of the unstrained bulk crystals in HSE06, plus any spin–orbit shift, lined up by the atoms' potentials in each slab's middle, and followed to the interface along any field there. The spin–orbit shifts of CaMg₂Sb₂ are from r²SCAN in VASP.", "check_against_measurements": {"summary": "The barriers were compared with published measurements on 249 pairs, whatever face was measured and with a pair's two barriers related by its measured gap, and were 0.45 eV off for electrons and 0.53 for holes (root mean square), with the largest misses on wide gaps. Their differences between two substrates under one metal beat predicting none, though for electrons only narrowly without the gaps of over 5 eV, but those between two metals on one substrate didn't: they were 0.44 eV off against 0.38, though 70% of those measured at 0.2 eV or more had the right sign. The works were compared with those of 62 pairs, mostly from liquid drops on ceramics or glass and then raised by 28% (the median by which the solid metals' calculated surface energies exceed their liquids' measured surface tensions), and were 0.76 J/m² too high on average, most of all on nitrides, SiC and diamond, and their differences were worse than predicting none (1.04 against 0.54 J/m²). The dipole is unchecked. Where two metals' barriers were calculated to differ by 0.65 eV or more, the measured difference was typically a third of that, so a ranking of metals is the calculation's, and may not hold in real contacts. The 25 electron barriers that were calculated at 0.6 eV or less, with 1.5 eV or more for holes, were 0.5 eV too low on average. About a fifth of the library was added after this comparison: most of its magnets, ordered alloys and semimetals, every crystal of over 24 atoms, and those with Pr, Nd or a noble gas. Eleven electron barriers with those metals, seven of them Cr's, were then 0.77 eV off, or 0.43 without Cr on BN, which was 2.2 eV too low. Three more were stopped unfinished.", "properties": {"electron barrier": {"bar": "missed, with an error in a change of substrate of 0.63 eV, against a bar of 0.40 and 1.31 for predicting no change", "least_change_taken_as_resolved": "0.65 eV"}, "hole barrier": {"bar": "missed, with an error in a change of substrate of 0.80 eV, against a bar of 0.40 and 1.71 for predicting no change", "least_change_taken_as_resolved": "0.8 eV"}}, "failed": {"a barrier's change between two metals on one substrate": "an error of 0.44 eV, against a bar of 0.40 and 0.38 for predicting no change", "work of separation": "an error in a change of 1.04 J/m², against a bar of 0.45 and 0.54 for predicting no change"}}, "known_limit": "Against measurements of liquid metals on crystals with a gap, this method's works of separation did worse than predicting no change. They are those of ideal, clean faces, and can be many times the measured ones, above all on diamond, SiC and nitrides.", "warnings": ["Nothing tests how far the two crystals would react in time, or whether this interface could be grown. Other faces, endings or oxygen contents can give very different values."], "caution": "Some of these results are doubtful; see the notes after them.", "substrate": {"formula": "CaMg2Sb2", "space_group": "P-3m1", "lattice_lengths_A": [4.652, 4.652, 7.538], "face": "(0001)", "cells_in_the_ending": 1, "outer_planes_before_relaxing": "Mg, Sb at 0.9 Å, Ca at 2.8 Å", "on_the_relaxed_bare_face": "each element's outermost atom lies at a depth of 0.0 Å for Mg, 0.6 Å for Sb and 2.6 Å for Ca", "hse06_gap_eV": 1.17, "r2scan_rvv10_gap_without_spin_orbit_coupling_eV": 1.15, "spin_orbit_coupling_included": true, "bare_ionisation_energy_eV": 3.87, "bare_electron_affinity_eV": 2.7}, "film": {"formula": "PtAl", "space_group": "P2_13", "lattice_lengths_A": [4.869, 4.869, 4.869], "face": "(111)", "cells_in_the_ending": 1, "outer_planes_before_relaxing": "Pt₃, Al₃ at 0.9 Å, PtAl at 1.8 Å, Pt₃ at 2.8 Å", "on_the_relaxed_bare_face": "each element's outermost atom lies at a depth of 0.0 Å for Pt and 0.5 Å for Al", "note": "The lattice lengths are the unstrained crystal's, and the bare levels the strained film's.", "bare_work_function_eV": 5.16}, "fit": "3 cells of PtAl(111) on 7 of CaMg₂Sb₂(0001), with [1-21] along [5-4-10], in 131.2 Å² and 225 atoms; the film is strained by +3.2% and +3.2% in the plane and −2.7% along its normal", "values": {"electron_barrier_eV": 0.55, "hole_barrier_eV": 0.63, "work_of_separation_J_per_m2": 1.92, "shortest_distance_across_A": 2.66, "interface_dipole_eV": 1.92}, "standard_errors": {"work_of_separation_J_per_m2": 0.04, "electron_barrier_eV": 0.13, "hole_barrier_eV": 0.13, "interface_dipole_eV": 0.07}, "definitions": {"electron_barrier_eV": "The substrate's conduction edge less the Fermi level.", "hole_barrier_eV": "The Fermi level less the substrate's valence edge.", "work_of_separation_J_per_m2": "The energy to part the interface into two relaxed slabs, with the film still strained.", "shortest_distance_across_A": "The shortest distance between an atom of the substrate and one of the film.", "interface_dipole_eV": "How far joining raises the film's levels against the substrate's, from where a common vacuum level puts them.", "standard_errors": "Rough allowances for tied endings, a field in a slab, charge in r²SCAN's bands or a semimetal's gap on the k-mesh. They aren't statistical, and leave out the method's own error."}, "search": ["the learned potential PET-MAD, with D3's dispersion, relaxed 96 placings of 3 pairs of endings, and has a work of separation of 2.10 J/m² for this one", "CaMg₂Sb₂ ends, before relaxing and in one cell of its face, in Mg, Sb at 0.9 Å, Ca at 2.8 Å", "PtAl ends, before relaxing and in one cell of its face, in Pt₃, Al₃ at 0.9 Å, PtAl at 1.8 Å, Pt₃ at 2.8 Å", "PtAl is chiral, and the search may have laid it in either hand"], "other_endings": null, "bonding": "shortest distance across 2.66 Å (Pt–Sb, the film's atom first); contacts within 1.17 times their covalent radii and 0.7 Å of both atoms' shortest: Pt–Sb 7.6 per nm² at 2.66–2.87 Å, Pt–Mg 16.0 per nm² at 2.67–3.19 Å, Al–Mg 5.3 per nm² at 2.75–3.00 Å", "structure": {"cell_A": [[-2.326, 12.086, 0.0], [-9.304, -8.057, 0.0], [0.0, 0.0, 48.0]], "symbols": "Mg Sb Ca Sb Mg Mg Sb Ca Sb Mg Mg Sb Ca Sb Mg Mg Sb Ca Sb Mg Mg Sb Ca Sb Mg Mg Sb Ca Sb Mg Mg Sb Ca Sb Mg Mg Sb Ca Sb Mg Mg Sb Ca Sb Mg Mg Sb Ca Sb Mg Mg Sb Ca Sb Mg Mg Sb Ca Sb Mg Mg Sb Ca Sb Mg Mg Sb Ca Sb Mg Mg Sb Ca Sb Mg Mg Sb Ca Sb Mg Mg Sb Ca Sb Mg Mg Sb Ca Sb Mg Mg Sb Ca Sb Mg Mg Sb Ca Sb Mg Mg Sb Ca Sb Mg Al Pt Al Al Al Pt Pt Pt Al Pt Al Al Al Pt Pt Pt Al Pt Al Al Al Pt Pt Pt Al Pt Al Al Al Pt Pt Pt Al Pt Al Al Al Pt Pt Pt Al Pt Al Al Al Pt Pt Pt Al Pt Al Al Al Pt Pt Pt Al Pt Al Al Al Pt Pt Pt Al Pt Al Al Al Pt Pt Pt Al Pt Al Al Al Pt Pt Pt Al Pt Al Al Al Pt Pt Pt Al Pt Al Al Al Pt Pt Pt Al Pt Al Al Al Pt Pt Pt Al Pt Al Al Al Pt Pt Pt Al Pt Al Al Al Pt Pt Pt", "substrate_atoms": 105, "positions_from_the_learned_potential_A": [[-4.65, -2.68, 6.79], [-6.98, -1.34, 7.38], [-6.97, -4.03, 9.34], [-4.65, -2.69, 11.16], [-6.98, -1.34, 12.09], [-4.65, -2.69, 14.07], [-6.98, -1.34, 15.0], [-6.98, -4.03, 16.85], [-4.65, -2.69, 18.7], [-6.98, -1.34, 19.63], [-4.65, -2.69, 21.61], [-6.99, -1.35, 22.58], [-7.01, -4.11, 24.46], [-4.67, -2.47, 25.92], [-6.65, -0.91, 27.05], [-6.98, 1.35, 6.79], [-9.3, 2.69, 7.38], [-9.3, 0.0, 9.34], [-6.98, 1.34, 11.16], [-9.3, 2.69, 12.09], [-6.98, 1.34, 14.07], [-9.3, 2.69, 15.0], [-9.3, -0.0, 16.85], [-6.98, 1.34, 18.7], [-9.3, 2.69, 19.63], [-6.98, 1.34, 21.61], [-9.28, 2.65, 22.51], [-9.23, 0.01, 24.46], [-6.99, 1.74, 26.37], [-9.69, 1.4, 27.6], [-2.33, 1.35, 6.79], [-4.65, 2.69, 7.38], [-4.65, 0.0, 9.34], [-2.33, 1.34, 11.16], [-4.65, 2.69, 12.09], [-2.33, 1.34, 14.07], [-4.65, 2.69, 15.0], [-4.65, -0.0, 16.85], [-2.33, 1.34, 18.7], [-4.65, 2.69, 19.63], [-2.33, 1.34, 21.61], [-4.64, 2.72, 22.51], [-4.69, 0.17, 24.32], [-2.14, 1.25, 25.92], [-3.36, 3.01, 27.6], [-4.65, 5.38, 6.79], [-6.98, 6.72, 7.38], [-6.97, 4.03, 9.34], [-4.65, 5.37, 11.16], [-6.98, 6.71, 12.09], [-4.65, 5.37, 14.07], [-6.98, 6.71, 15.0], [-6.98, 4.03, 16.85], [-4.65, 5.37, 18.7], [-6.98, 6.71, 19.63], [-4.65, 5.37, 21.61], [-7.02, 6.71, 22.51], [-6.98, 4.03, 24.23], [-4.99, 5.17, 26.36], [-5.58, -4.41, 27.6], [-9.31, 5.38, 6.79], [-9.3, -5.37, 7.38], [-11.63, 4.03, 9.34], [-9.3, 5.37, 11.16], [-9.3, -5.37, 12.09], [-9.3, 5.37, 14.07], [-9.3, -5.37, 15.0], [0.0, 0.0, 16.85], [-9.3, 5.37, 18.7], [-9.3, -5.37, 19.63], [-9.3, 5.37, 21.61], [-9.3, -5.36, 22.58], [-11.47, 3.97, 24.32], [-8.96, 5.19, 26.37], [-9.1, -5.86, 27.06], [-9.31, -2.68, 6.79], [-2.33, 6.72, 7.38], [-2.32, 4.03, 9.34], [-9.3, -2.69, 11.16], [-2.33, 6.71, 12.09], [-9.3, -2.69, 14.07], [-2.33, 6.71, 15.0], [-2.33, 4.03, 16.85], [-9.3, -2.69, 18.7], [-2.33, 6.71, 19.63], [-9.3, -2.69, 21.61], [-2.32, 6.71, 22.57], [-2.38, 4.09, 24.45], [-9.3, -2.69, 26.67], [-2.86, 6.78, 27.05], [-2.33, 9.4, 6.79], [-2.33, -1.34, 7.38], [-4.65, 8.06, 9.34], [-2.33, 9.4, 11.16], [-2.33, -1.34, 12.09], [-2.33, 9.4, 14.07], [-2.33, -1.34, 15.0], [-4.65, 8.06, 16.85], [-2.33, 9.4, 18.7], [-2.33, -1.34, 19.63], [-2.33, 9.4, 21.61], [-2.33, -1.34, 22.51], [-4.79, 7.94, 24.32], [-2.51, 9.28, 25.92], [-2.33, -1.34, 26.94], [-8.53, -6.71, 41.21], [-2.33, -1.34, 40.99], [-3.46, 0.77, 40.34], [-2.27, 10.68, 40.34], [-5.91, 8.72, 40.34], [-8.03, -4.92, 39.63], [-9.57, 4.05, 39.64], [-1.03, 0.89, 39.63], [-2.33, -1.34, 38.59], [-3.11, 2.69, 38.61], [-11.22, 3.61, 37.65], [-0.58, 2.55, 37.65], [-9.15, 5.94, 37.66], [-1.98, 0.47, 36.84], [-3.26, 9.54, 36.84], [-4.07, -1.94, 36.85], [-3.1, 2.69, 35.96], [-8.53, -6.71, 35.81], [-5.02, 8.97, 34.97], [-3.69, -0.13, 34.97], [-2.93, 11.32, 34.97], [-9.72, 3.15, 34.11], [-1.73, 1.47, 34.11], [-7.17, -4.61, 34.11], [-8.55, -6.73, 33.24], [-2.33, -1.34, 33.06], [-3.46, 0.91, 32.21], [-2.14, 10.6, 32.21], [-6.04, 8.64, 32.21], [-8.2, -4.92, 31.45], [-9.5, 4.16, 31.4], [-0.99, 0.73, 31.37], [-2.33, -1.34, 30.35], [-5.44, -4.11, 30.31], [-11.2, 3.53, 29.39], [-0.72, 2.65, 29.67], [-9.19, 5.99, 29.55], [-1.75, 0.62, 28.66], [-3.25, 9.26, 28.65], [-4.32, -1.82, 28.66], [-3.88, 6.72, 41.21], [-6.98, 4.04, 40.99], [-8.11, 6.14, 40.34], [-4.6, 3.96, 40.34], [-8.24, 2.0, 40.34], [-3.38, 8.51, 39.63], [-2.59, 5.39, 39.64], [-5.68, 6.26, 39.63], [-6.98, 4.04, 38.59], [-5.43, -4.02, 38.61], [-4.24, 4.95, 37.65], [-5.23, 7.92, 37.65], [-2.17, 7.29, 37.66], [-6.64, 5.84, 36.84], [-5.59, 2.83, 36.84], [-8.72, 3.43, 36.85], [-5.43, -4.02, 35.96], [-3.88, 6.72, 35.81], [-7.35, 2.25, 34.97], [-8.34, 5.24, 34.97], [-5.25, 4.61, 34.97], [-2.74, 4.49, 34.11], [-6.38, 6.84, 34.11], [-2.52, 8.82, 34.11], [-3.89, 6.74, 33.24], [-6.98, 4.03, 33.08], [-8.11, 6.27, 32.24], [-4.48, 3.9, 32.24], [-8.35, 1.93, 32.24], [-3.53, 8.56, 31.37], [-2.49, 5.54, 31.45], [-5.61, 6.15, 31.39], [-6.98, 4.03, 30.49], [-10.01, 1.38, 30.31], [-4.17, 4.98, 29.55], [-5.3, 7.94, 29.39], [-2.0, 7.36, 29.67], [-6.33, 5.72, 28.65], [-5.84, 2.62, 28.65], [-8.77, 3.75, 28.64], [-6.21, 0.01, 41.21], [-9.31, -2.68, 40.99], [-10.44, -0.58, 40.34], [-6.92, -2.75, 40.34], [-1.26, 3.34, 40.34], [-5.71, 1.79, 39.63], [-4.91, -1.32, 39.64], [-8.01, -0.45, 39.63], [-9.3, -2.68, 38.59], [-10.08, 1.35, 38.61], [-6.57, -1.76, 37.65], [-7.56, 1.2, 37.65], [-4.49, 0.57, 37.66], [-8.96, -0.87, 36.84], [-7.91, -3.89, 36.84], [-1.74, 4.77, 36.85], [-10.08, 1.35, 35.96], [-6.2, 0.01, 35.81], [-9.67, -4.46, 34.97], [-1.36, 6.59, 34.97], [-7.58, -2.11, 34.97], [-5.07, -2.23, 34.11], [-8.71, 0.13, 34.11], [-4.84, 2.11, 34.11], [-6.18, -0.0, 33.24], [-9.31, -2.68, 33.14], [-10.43, -0.38, 32.28], [-6.75, -2.86, 32.28], [-1.44, 3.25, 32.28], [-5.83, 1.78, 31.4], [-4.78, -1.22, 31.37], [-7.92, -0.61, 31.44], [-9.3, -2.68, 30.63], [-3.17, 2.74, 30.31], [-6.59, -1.94, 29.67], [-7.57, 1.13, 29.55], [-4.44, 0.62, 29.39], [-8.73, -1.0, 28.75], [-8.13, -4.03, 28.75], [-1.75, 5.03, 28.75]], "relaxed_positions_A": [[-4.65, -2.68, 6.79], [-6.98, -1.34, 7.38], [-6.97, -4.03, 9.34], [-4.65, -2.69, 11.16], [-6.98, -1.34, 12.09], [-4.65, -2.69, 14.07], [-6.98, -1.34, 15.0], [-6.98, -4.03, 16.85], [-4.65, -2.69, 18.7], [-6.98, -1.34, 19.63], [-4.65, -2.69, 21.61], [-6.99, -1.35, 22.58], [-7.02, -4.11, 24.51], [-4.68, -2.45, 25.97], [-6.51, -0.8, 27.22], [-6.98, 1.35, 6.79], [-9.3, 2.69, 7.38], [-9.3, 0.0, 9.34], [-6.98, 1.34, 11.16], [-9.3, 2.69, 12.09], [-6.98, 1.34, 14.07], [-9.3, 2.69, 15.0], [-9.3, 0.0, 16.85], [-6.98, 1.34, 18.7], [-9.3, 2.69, 19.63], [-6.98, 1.34, 21.61], [-9.3, 2.63, 22.49], [-9.24, -0.02, 24.51], [-7.11, 1.8, 26.46], [-9.77, 1.4, 27.7], [-2.33, 1.35, 6.79], [-4.65, 2.69, 7.38], [-4.65, 0.0, 9.34], [-2.33, 1.34, 11.16], [-4.65, 2.69, 12.09], [-2.33, 1.34, 14.07], [-4.65, 2.69, 15.0], [-4.65, 0.0, 16.85], [-2.33, 1.34, 18.7], [-4.65, 2.69, 19.63], [-2.33, 1.34, 21.61], [-4.63, 2.72, 22.53], [-4.67, 0.16, 24.34], [-2.1, 1.24, 25.93], [-3.12, 2.98, 27.76], [-4.65, 5.38, 6.79], [-6.98, 6.72, 7.38], [-6.97, 4.03, 9.34], [-4.65, 5.37, 11.16], [-6.98, 6.71, 12.09], [-4.65, 5.37, 14.07], [-6.98, 6.71, 15.0], [-6.98, 4.03, 16.85], [-4.65, 5.37, 18.7], [-6.98, 6.71, 19.63], [-4.65, 5.37, 21.61], [-7.02, 6.71, 22.52], [-7.06, 4.0, 24.17], [-5.22, 4.64, 26.58], [-5.58, -4.45, 27.62], [-9.31, 5.38, 6.79], [-9.3, -5.37, 7.38], [-11.63, 4.03, 9.34], [-9.3, 5.37, 11.16], [-9.3, -5.37, 12.09], [-9.3, 5.37, 14.07], [-9.3, -5.37, 15.0], [0.0, 0.0, 16.85], [-9.3, 5.37, 18.7], [-9.3, -5.37, 19.63], [-9.3, 5.37, 21.61], [-9.3, -5.37, 22.57], [-11.45, 3.9, 24.39], [-9.02, 5.16, 26.24], [-9.05, -5.95, 27.17], [-9.31, -2.68, 6.79], [-2.33, 6.72, 7.38], [-2.32, 4.03, 9.34], [-9.3, -2.69, 11.16], [-2.33, 6.71, 12.09], [-9.3, -2.69, 14.07], [-2.33, 6.71, 15.0], [-2.33, 4.03, 16.85], [-9.3, -2.69, 18.7], [-2.33, 6.71, 19.63], [-9.3, -2.69, 21.61], [-2.33, 6.7, 22.59], [-2.34, 4.07, 24.5], [-9.3, -2.67, 26.78], [-3.42, 6.71, 27.39], [-2.33, 9.4, 6.79], [-2.33, -1.34, 7.38], [-4.65, 8.06, 9.34], [-2.33, 9.4, 11.16], [-2.33, -1.34, 12.09], [-2.33, 9.4, 14.07], [-2.33, -1.34, 15.0], [-4.65, 8.06, 16.85], [-2.33, 9.4, 18.7], [-2.33, -1.34, 19.63], [-2.33, 9.4, 21.61], [-2.33, -1.33, 22.49], [-4.82, 8.09, 24.21], [-2.58, 9.04, 26.0], [-2.29, -1.35, 26.95], [-8.49, -6.68, 41.28], [-2.29, -1.32, 41.06], [-3.42, 0.79, 40.41], [-2.23, 10.7, 40.41], [-5.87, 8.74, 40.41], [-7.99, -4.9, 39.7], [-9.52, 4.07, 39.71], [-0.99, 0.91, 39.7], [-2.28, -1.32, 38.66], [-3.06, 2.71, 38.68], [-11.18, 3.63, 37.73], [-0.53, 2.57, 37.72], [-9.1, 5.97, 37.73], [-1.94, 0.49, 36.92], [-3.22, 9.56, 36.92], [-4.02, -1.92, 36.92], [-3.06, 2.71, 36.03], [-8.49, -6.69, 35.89], [-4.98, 8.99, 35.04], [-3.64, -0.11, 35.04], [-2.88, 11.34, 35.04], [-9.67, 3.17, 34.18], [-1.68, 1.49, 34.18], [-7.12, -4.59, 34.18], [-8.5, -6.72, 33.29], [-2.28, -1.32, 33.15], [-3.41, 0.92, 32.29], [-2.1, 10.61, 32.27], [-6.0, 8.67, 32.28], [-8.15, -4.9, 31.51], [-9.45, 4.2, 31.44], [-0.92, 0.72, 31.43], [-2.28, -1.31, 30.44], [-5.4, -4.09, 30.37], [-11.14, 3.53, 29.44], [-0.68, 2.66, 29.73], [-9.12, 5.99, 29.62], [-1.72, 0.62, 28.7], [-3.21, 9.32, 28.73], [-4.24, -1.78, 28.73], [-3.84, 6.74, 41.28], [-6.94, 4.06, 41.06], [-8.07, 6.16, 40.41], [-4.55, 3.99, 40.41], [-8.2, 2.02, 40.41], [-3.34, 8.53, 39.7], [-2.54, 5.41, 39.71], [-5.64, 6.28, 39.7], [-6.93, 4.06, 38.66], [-5.39, -4.0, 38.68], [-4.2, 4.97, 37.73], [-5.19, 7.94, 37.72], [-2.12, 7.31, 37.73], [-6.59, 5.86, 36.92], [-5.54, 2.85, 36.92], [-8.68, 3.45, 36.92], [-5.38, -4.0, 36.03], [-3.83, 6.74, 35.89], [-7.3, 2.27, 35.04], [-8.3, 5.26, 35.04], [-5.21, 4.63, 35.04], [-2.7, 4.51, 34.18], [-6.34, 6.87, 34.18], [-2.47, 8.84, 34.18], [-3.84, 6.76, 33.3], [-6.94, 4.05, 33.15], [-8.06, 6.29, 32.3], [-4.44, 3.91, 32.33], [-8.3, 1.96, 32.31], [-3.51, 8.56, 31.45], [-2.42, 5.56, 31.53], [-5.55, 6.16, 31.5], [-6.95, 4.07, 30.53], [-9.96, 1.4, 30.4], [-4.15, 4.92, 29.69], [-5.3, 8.02, 29.5], [-1.94, 7.4, 29.7], [-6.25, 5.81, 28.74], [-5.71, 2.76, 28.65], [-8.7, 3.78, 28.62], [-6.16, 0.03, 41.28], [-9.26, -2.66, 41.06], [-10.4, -0.56, 40.41], [-6.88, -2.73, 40.41], [-1.22, 3.37, 40.41], [-5.66, 1.81, 39.7], [-4.87, -1.3, 39.71], [-7.96, -0.43, 39.7], [-9.26, -2.66, 38.66], [-10.04, 1.37, 38.68], [-6.52, -1.74, 37.73], [-7.51, 1.22, 37.72], [-4.45, 0.59, 37.73], [-8.92, -0.85, 36.92], [-7.87, -3.86, 36.92], [-1.7, 4.79, 36.92], [-10.04, 1.37, 36.03], [-6.16, 0.03, 35.89], [-9.63, -4.44, 35.04], [-1.32, 6.61, 35.04], [-7.54, -2.09, 35.04], [-5.02, -2.2, 34.18], [-8.66, 0.15, 34.18], [-4.8, 2.13, 34.18], [-6.14, 0.03, 33.29], [-9.25, -2.66, 33.22], [-10.38, -0.36, 32.34], [-6.71, -2.84, 32.33], [-1.36, 3.28, 32.35], [-5.8, 1.8, 31.4], [-4.74, -1.17, 31.45], [-7.88, -0.58, 31.5], [-9.26, -2.66, 30.68], [-3.09, 2.73, 30.45], [-6.52, -1.93, 29.72], [-7.55, 1.25, 29.58], [-4.35, 0.67, 29.44], [-8.66, -0.96, 28.82], [-8.09, -4.02, 28.81], [-1.73, 5.09, 28.81]], "largest_force_eV_per_A": 0.055}, "notes_on_the_results": {"warnings": ["The joined cell has rearranged, moving an atom of Mg in CaMg₂Sb₂ by 1.7 Å, and another search could end elsewhere.", "The pairs of endings don't all have the same shares of the elements at their interfaces. Between those that differ, the true order depends on the elements' chemical potentials, which the ranking leaves out.", "The comparison with measurements ranked the pairs of endings by their works of separation less the learned potential's costs of cutting their faces, and wasn't repeated with this ranking.", "Another pair of endings ties with the first in this ranking, so its values could have come first."], "why_null": "Values of other_endings that aren't known to be sound are left out."}, "run_times": ["structure search with the learned potential PET-MAD and D3 (225 atoms): 972 s on 16 vCPUs (AMD EPYC).", "r²SCAN+rVV10 potentials and edges of a bulk crystal in our DFT code (5 atoms): 6 s on 16 vCPUs (Intel Xeon).", "HSE06 band edges of a bulk crystal in our DFT code (5 atoms): 7 s on 16 vCPUs (AMD EPYC).", "r²SCAN+rVV10 relaxation of a slab in our DFT code, 7 runs (105 to 225 atoms): 32 to 2,084 s each on 16 vCPUs (AMD EPYC, Intel Xeon).", "r²SCAN+rVV10 single point of a slab in our DFT code, 3 runs (225 atoms): 486 to 579 s each on 60 vCPUs (AMD EPYC).", "r²SCAN+rVV10 single point of a slab in our DFT code, 4 runs (105 to 120 atoms): 101 to 467 s each on 16 vCPUs (AMD EPYC, Intel Xeon).", "r²SCAN+rVV10 single points of two or three slabs that differ in their far faces, for the ranking, in our DFT code (40 to 48 atoms): 150 s on 16 vCPUs (Intel Xeon).", "HSE06 band edges of CaMg₂Sb₂, at listed points and over the zone, in our DFT code (5 atoms): 18 s on 16 vCPUs (AMD EPYC)."]}